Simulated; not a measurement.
{"formula": "Ba3Pd3Al", "space_group": "Cmcm", "property": "Bader charges", "method": {"name": "r²SCAN, with Bader's analysis of the density", "program": "our DFT code", "known_error": "In our tests on over 100 crystals, our DFT code's and VASP's mean charges of an element differed by 0.01 e in the median, and by about 0.3 e at most, in perchlorates, where our DFT code's match a calculation with all the electrons."}, "notes": ["Sites are numbered by element in the order of the structure's list, and are given only where an element's atoms differ by 0.05 e or more.", "A Bader charge is not an oxidation state: in a salt it's usually smaller, and in an alloy it also counts how the atoms share the space.", "Our own script averages the atoms' charges, and gives any maximum of the density on a bond between two like atoms of a non-metal or metalloid to those atoms.", "Electrons between the atoms, as in an electride, count as an atom's unless the density has a maximum there."], "values": {"mean_charges_e": {"Ba": 1.11, "Pd": -1.39, "Al": 0.83}, "charges_of_unlike_sites_e": {"Pd1": -1.26, "Pd2": -1.45}, "mean_basin_volumes_Å3": {"Ba": 29.3, "Pd": 30.6, "Al": 18.7}}, "structure": {"cell": {"a": 4.329, "b": 12.026, "c": 15.24}, "sites": [["Ba", "4c", 0, 0.002, 0.25], ["Ba", "8f", 0, 0.2759, 0.1069], ["Pd", "4c", 0, 0.6911, 0.25], ["Pd", "8f", 0, 0.4396, 0.5786], ["Al", "4a", 0, 0, 0]], "relaxed_in": "r²SCAN", "starting_structure": "a guess, made by putting other elements into a known structure and scaling its cell"}, "ground_state": {"method": "r²SCAN", "program": "our DFT code", "energy_above_hull_meV_per_atom": 52, "magnetic_order": "none"}, "run_times": {"this_property": ["Our DFT code, r²SCAN single point with Bader charges (14 atoms, 240 k-points): 23 s on 16 vCPUs (Intel Xeon)."]}}